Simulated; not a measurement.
{"property": "binding of a point defect to a dislocation", "host": "W", "host_structure": "bcc", "dislocation": "1/2⟨111⟩ edge dislocation", "burgers_vector": "1/2⟨111⟩, 2.73 Å long", "line": "⟨112⟩", "glide_plane": "{110}", "defect": "W vacancy", "series": ["Substitutes for W, and its vacancy, at the 1/2⟨111⟩ edge dislocation in W, by defect", "W vacancy at the dislocations of W, by dislocation", "A vacancy at the 1/2⟨111⟩ edge dislocation in bcc elements, by host"], "definition": "The defect's energy in the perfect crystal less that at its best place found at the core, each over the same cell without it, so that a positive value means attraction. The defect is defined by the atoms added and removed, and may take any shape.", "cell": "A periodic cell of 609 atoms, 7.7 Å long along the line, has two straight dislocations of opposite sign. Each lies 24 Å from the nearest other, and the cell was strained to cancel its mean normal stresses across the line, which leaves shear stresses of up to 0.2 GPa. One dislocation takes the defect.", "method": "Plane-wave PAW DFT in our DFT code, at 0 K, with no vibrations or spin–orbit coupling. Every run has a cutoff of 330 eV (the middle of its fade, and below the program's default for many elements), with our DFT code's larger frozen core for W, and Gaussian smearing of 0.25 eV. PBEsol relaxed the structures, at its own lattice. The values in r²SCAN and RPBE are single points on those, scaled to each one's own volume. Each supercell's energy follows our DFT code's search for lower electronic states, magnetic ones included. The reference is a perfect supercell of 216 atoms with the same length along the line. Forces are under 0.02 eV/Å, with the atoms over 11 Å across the line from the defect held, on a 1×1×2 k-mesh that is shifted by a quarter step. Half-shifted meshes of 2×2×8 and 3×3×8 in the two cells, run from the same moments with no new search, change PBEsol's binding by +0.12 eV, which is added to each method's value. They also decide between places within 0.08 eV.", "search": "At the core the learned potential PET-MAD made 48 relaxations, from unlike sites and from random leaps. DFT relaxed 4 structures: the lowest of those and some sites picked for their strain or bonding. The perfect crystal was searched likewise, with 1 in DFT.", "known_errors": "This kind of calculation narrowly missed its check against measurements. r²SCAN gave 9 of 13 bindings within a factor of 1.5 (median error 18%), while H in Al, N in Fe, O in Ta and Ag in Al were 36 to 70% too weak. Differences between like cases had 13 of 16 signs right, but a median error of 53%, where 50% was allowed. That covers only the hosts Al, Fe, Ni, Cu, Ag, Ta and W. In a test with embedded-atom potentials, this cell bound a vacancy 6% more strongly in W and 2% more strongly in Fe than a cell over twice as wide. In 5 DFT repeats, a line at least half as long again changed the binding by 0.015 eV (3%) on average. In 11 random cases, a search twice as wide and from another seed changed none by over 0.03 eV (3%). On nine bindings in Al, Cu, Mo and W, eight of them in smaller cells, r²SCAN in VASP differed by 0.012 eV (2%) on average, and by at most 0.035 eV (9%). On 27 in Al, Nb and Ta it differed by 0.029 eV (4%) on average, and most for Fe, whose moments differed too: by 0.12 eV (14%) in Ta, and by 0.23 eV in Nb, where our DFT code found no binding. In 58 tests of r²SCAN, PBEsol and RPBE on small cells, these settings gave forces within 0.5% of those at 600 eV with the default cores.", "binding_energy_eV": {"PBEsol": 2.3, "r²SCAN": 2.53, "RPBE": 2.2}, "agreement": "All find attraction. They span 0.33 eV, or 14% of their mean size.", "by_place": {"about": "PBEsol's binding at each unlike place that it relaxed, on the relaxations' mesh, plus the finer meshes' change of the best place's binding. So the other rows can be 0.1 eV off.", "columns": ["x from the core's middle (Å)", "y", "the clean site's volume (% over the crystal's)", "nearest atoms", "binding (eV)"], "rows": [[-0.2, -0.6, -2.8, "10 W at 2.17–3.04 Å from the defect's middle", 2.3], [0.6, -0.6, -3.0, "9 W at 2.12–2.97 Å from the defect's middle", 2.26], [-1.0, -0.6, -2.9, "9 W at 2.09–2.96 Å from the defect's middle", 2.21], [-4.7, -14.0, -0.1, "14 W at 2.68–3.14 Å from the defect's middle", 0.0, "between the dislocations"]]}, "structures_in_PBEsol": {"about": "Of the main states. Atoms are given in Å from the middle of the defect, with z along the line, and at the core y normal to {110}. The crystal's nearest neighbours are 2.73 Å apart.", "clean_core": {"atoms_unlike_the_crystal's_by_common_neighbour_analysis_in_7.73_ang_of_line": {"other": 12}}, "at_the_core": {"ang_from_the_core's_middle": 0.7, "side": "the extra half-plane's (compressed)", "clean_site's_Voronoi_volume_percent_over_the_crystal's": -2.8, "nearest_atoms": "10 W at 2.17–3.04 Å from the defect's middle", "ang_off_its_site": 0.0, "host_atoms_that_moved_over_0.3_bonds": 0, "moment_added_to_the_cell_muB": 0.0, "atoms": ["W 2.17 0.14 0.09", "W -2.20 0.16 -0.07", "W 0.54 2.27 1.27", "W -0.61 2.28 -1.25", "W 0.84 -2.20 -1.26", "W -0.87 -2.20 1.28", "W -0.79 0.00 -2.58", "W 0.77 0.00 2.59", "W 1.64 0.02 -2.52", "W -1.66 0.03 2.54", "W -1.73 -2.20 -1.28", "W 1.70 -2.22 1.30", "W 2.67 2.40 -1.24", "W -2.72 2.41 1.26"]}, "in_the_perfect_crystal": {"nearest_atoms": "14 W at 2.70–3.14 Å from the defect's middle", "moment_added_to_the_cell_muB": 0.0, "atoms": ["W -0.90 0.00 -2.55", "W 0.90 -2.20 -1.28", "W 0.90 0.00 2.55", "W -0.90 2.20 1.28", "W -2.70 0.00 0.00", "W 2.70 0.00 0.00", "W -0.90 -2.21 1.29", "W 0.90 2.21 -1.29", "W -1.81 -2.21 -1.27", "W 1.81 2.21 1.28", "W -1.80 2.21 -1.28", "W 1.81 -2.21 1.28", "W 1.80 0.00 -2.57", "W -1.80 0.00 2.57"]}}, "run_times": ["PBEsol relaxation of the host alone in the dipole's cell, with a search for lower electronic states, in our DFT code (609 atoms): 160 s on one H200.", "a search of a defect's sites and shapes, with the learned potential PET-MAD, 2 runs (216 to 609 atoms): 66 to 304 s each on 16 vCPUs (AMD EPYC).", "PBEsol relaxation of the defect in the dipole's cell, with a search for lower electronic states, in our DFT code, 4 runs (608 atoms): 119 to 126 s each on one H100.", "PBEsol single point of the host alone in the dipole's cell, on a finer mesh, in our DFT code (609 atoms): 91 s on one H200.", "PBEsol single point of the defect in the dipole's cell, on a finer mesh, in our DFT code, 2 runs (608 atoms): 85 s each on one H100.", "r²SCAN single point of the defect in the dipole's cell, with a search for lower electronic states, in our DFT code (608 atoms): 187 s on one H100.", "r²SCAN single point of the host alone in the dipole's cell, with a search for lower electronic states, in our DFT code (609 atoms): 192 s on one H200.", "RPBE single point of the defect in the dipole's cell, with a search for lower electronic states, in our DFT code (608 atoms): 104 s on one H100.", "RPBE single point of the host alone in the dipole's cell, with a search for lower electronic states, in our DFT code (609 atoms): 109 s on one H200.", "PBEsol relaxation of the host alone in the perfect supercell, with a search for lower electronic states, in our DFT code (216 atoms): 879 s on 8 vCPUs (AMD EPYC).", "PBEsol relaxation of the defect in the perfect supercell, with a search for lower electronic states, in our DFT code (215 atoms): 1,332 s on 8 vCPUs (AMD EPYC).", "PBEsol single point of the host alone in the perfect supercell, on a finer mesh, in our DFT code (216 atoms): 26 s on one H200.", "PBEsol single point of the defect in the perfect supercell, on a finer mesh, in our DFT code (215 atoms): 23 s on one H200.", "r²SCAN single point of the defect in the perfect supercell, with a search for lower electronic states, in our DFT code (215 atoms): 2,070 s on 8 vCPUs (AMD EPYC).", "r²SCAN single point of the host alone in the perfect supercell, with a search for lower electronic states, in our DFT code (216 atoms): 1,447 s on 8 vCPUs (AMD EPYC).", "RPBE single point of the defect in the perfect supercell, with a search for lower electronic states, in our DFT code (215 atoms): 1,271 s on 8 vCPUs (AMD EPYC).", "RPBE single point of the host alone in the perfect supercell, with a search for lower electronic states, in our DFT code (216 atoms): 934 s on 8 vCPUs (AMD EPYC)."]}